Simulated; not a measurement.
{"formula": "Zr2Ru5Si2Sb", "space_group": "P4/mbm", "property": "orbital make-up of the electronic states", "method": {"name": "r²SCAN, with Löwdin's projections of the states", "program": "our DFT code", "known_error": "In our tests on 61 crystals, our DFT code and VASP agreed within 0.05 eV on a centre and 1 point on a share nine times in ten, but another choice of orbitals often changes a share by 10 to 60% of itself, and typically moves a centre by 0.1 eV, or by 0.3 for an early metal's d and 0.7 for a metal's p."}, "notes": ["Our DFT code projects the states on free atoms' orbitals, made orthogonal by Löwdin's method, and our own script averages over energy, so counts and shares are approximate.", "A shell's centre is the mean energy of the middle 80% of its filled states, over all its element's atoms, and its marks are the means around their 10% and 90% points. Its count includes its share of the bonds, so a formally empty shell has one too.", "Energies are from the Fermi level, and states are counted down to −12 eV, or −17 for Zr 4d, Si 3p, Sb 5s and Sb 5p. A shell may have gaps between its marks, so its centre is a mean and needn't be a level. Weight in a distant band can pull a mark far out, and the centre too.", "Densities of states are of both spins, and are converged to about 5%, except beside narrow peaks and in dips. Those at the Fermi level are averaged over about 0.1 eV, so beside a steep edge they take in its tail.", "The rest of the states lies in shells that aren't named, such as most elements' outer s, or in no orbital, as between the atoms. Most metals' empty p shells aren't projected on, so their neighbours' counts and shares take in part of that weight.", "These states are calculated without spin–orbit coupling, which would split Sb 5p."], "caution": "The crystal's structure or ground state is in some doubt; see the notes after the results.", "values": {"filled_shells": {"Zr 4d": {"electrons_per_atom": 2.8, "centre_eV": -2.92, "lower_mark_eV": -6.1, "upper_mark_eV": -1.0}, "Ru 4d": {"electrons_per_atom": 7.5, "centre_eV": -2.89, "lower_mark_eV": -5.5, "upper_mark_eV": -1.1}, "Si 3p": {"electrons_per_atom": 2.7, "centre_eV": -4.73, "lower_mark_eV": -6.5, "upper_mark_eV": -2.0}, "Sb 5s": {"electrons_per_atom": 1.4, "centre_eV": -10.95, "lower_mark_eV": -12.1, "upper_mark_eV": -6.7}, "Sb 5p": {"electrons_per_atom": 3.2, "centre_eV": -4.82, "lower_mark_eV": -6.8, "upper_mark_eV": -2.1}}, "states_at_the_fermi_level_per_eV_per_atom": 0.32, "mean_states_per_eV_per_atom_in_ranges_from_the_fermi_level": {"−1.5 to 0 eV": 0.62, "−0.3 to 0 eV": 0.27, "0 to 0.3 eV": 0.42, "0 to 1.5 eV": 0.73}, "shares_at_the_fermi_level_percent": {"Ru 4d": 65, "Zr 4d": 13, "Sb 5p": 5, "Si 3p": 4, "Sb 5s": 3, "the rest": 11}, "states_at_the_fermi_level_per_eV_per_atom_of_its_element": {"Zr 4d": 0.21, "Ru 4d": 0.42, "Si 3p": 0.056, "Sb 5s": 0.1, "Sb 5p": 0.15}}, "structure": {"cell": {"a": 9.655, "c": 3.353}, "sites": [["Zr", "4g", 0.1741, 0.6741, 0], ["Ru", "2c", 0, 0.5, 0.5], ["Ru", "8j", 0.0712, 0.2119, 0.5], ["Si", "4g", 0.3769, 0.8769, 0], ["Sb", "2a", 0, 0, 0]], "relaxed_in": "r²SCAN", "starting_structure": "a guess, made by putting other elements into another crystal's structure, and relaxing or resizing it with learned potentials"}, "ground_state": {"method": "r²SCAN", "program": "our DFT code", "energy_above_hull_meV_per_atom": 16, "magnetic_order": "ferromagnetic", "kind_of_order_is_decided_in_this_method": false}, "notes_on_the_results": {"notes": ["Within 1.5 eV of the Fermi level the density of states, per eV and atom and averaged over about 0.1 eV, is highest (1.20) at +1.30 eV. Within 1.5 eV of the Fermi level it is lowest (0.26) at −0.15 eV.", "The remaining notes are on the crystal's structure and ground state.", "The magnetic order is undecided, since the lowest states are too close to rank with confidence. DFT often gives a metal weak moments that the real one lacks, so this one's may not be real."]}, "run_times": {"this_property": ["Our DFT code, r²SCAN single point with density of states, 3 runs (20 atoms, 980-point k-mesh for the density of states, spin-polarised): from 1.8 min (176 k-points) to 2.8 min (576 k-points) on 16 vCPUs (AMD EPYC), summing to 6.5 min."]}}